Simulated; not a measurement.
{"formula": "Y2RhIrGe2", "space_group": "Pmc2_1", "property": "plasma frequency and Fermi velocity", "method": {"name": "r²SCAN", "program": "The DFT code and BoltzTraP2 26.3.1", "known_error": "In our tests on 28 metals, its plasma frequencies missed the measured ones by 13% in the median and were mostly too high, most of all in the magnets Fe and FeSn, at 1.7 and 2.6 times the measured."}, "notes": ["BoltzTraP2 interpolated the bands from 168 irreducible k-points. The sums over the Fermi surface are at 300 K, without spin–orbit coupling. The plasma frequency is Drude's, unscreened. All electrons are taken to have one mean free path λ, which isn't calculated. Correlations that make electrons heavier are left out."], "structure": {"cell": {"a": 4.296, "b": 7.559, "c": 6.904}, "sites": [["Y", "2a", 0, 0.0559, 0], ["Y", "2b", 0.5, 0.4439, 0.0055], ["Rh", "2a", 0, 0.317, 0.3488], ["Ir", "2b", 0.5, 0.1841, 0.6623], ["Ge", "2a", 0, 0.3564, 0.7117], ["Ge", "2b", 0.5, 0.1428, 0.2956]], "relaxed_in": "r²SCAN", "starting_structure": "a guess, made by putting other elements into another crystal's structure, and relaxing or resizing it with learned potentials"}, "values": {"plasma_frequency_eV": 2.75, "rms_fermi_velocity_1e5_m_per_s": 3.99, "resistivity_times_mean_free_path_1e-16_ohm_m2": 27.7, "lowest_plasma_frequency_eV": 2.32, "highest_plasma_frequency_eV": 3.1, "resistivity_times_mean_free_path_along_best_axis_1e-16_ohm_m2": 20.7, "resistivity_times_mean_free_path_along_worst_axis_1e-16_ohm_m2": 33.9}, "ground_state": {"method": "r²SCAN", "program": "dft", "energy_above_hull_meV_per_atom": 0, "magnetic_order": "none"}, "notes_on_the_results": {"notes": ["The plasma frequency is 3.10 eV along a, 2.77 along b and 2.32 along c, with a root mean square of 2.75. On their own k-mesh, these sums have 0.34 states per eV and atom at the Fermi level.", "The resistivity times λ is 20.7 × 10⁻¹⁶ Ω m² along a, 32.7 along b and 33.9 along c, with a harmonic mean of 27.7."]}, "run_times": {"this_property": ["r²SCAN single point with band energies, 3 runs (12 atoms, 224 k-points): from 15 s (bands at 69 k-points) to 35 s (bands at 320 k-points) on 16 vCPUs (AMD EPYC), summing to 71 s.", "BoltzTraP2, band interpolation and Boltzmann transport, 2 runs (12 atoms): 3 s (7 bands, 69 irreducible k-points) and 3 s (8 bands, 168 irreducible k-points) on 4 vCPUs (AMD EPYC).", "Together these used 19 vCPU-minutes."]}}